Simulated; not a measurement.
{"property": "how strain changes a point defect's energies", "host": "wurtzite GaN", "formula": "GaN", "defect": "Be on a site of Ga paired with an interstitial F", "symbol": "Be_Ga–F_i", "method": "Plane-wave PAW DFT, in a supercell of 300 sites with one k-point at Γ, Gaussian smearing of 0.01 eV and no symmetry, at 0 K and without vibrations, dispersion or spin–orbit coupling. Each charge starts from its own lowest site, structure and spin, which a search of many sites, rebonded shapes and random moves had found in r²SCAN and HSE06, without strain and with an older build. HSE06 relaxed the atoms to 0.005 eV/Å without strain, and to 0.01 at each strain of the series. DD-r²SCAN and r²SCAN each moved the atoms again, without strain. Each method has its own lattice and elastic constants, and its cutoff's middle is 510 eV in HSE06, 570 eV in DD-r²SCAN and 570 eV in r²SCAN. DD-r²SCAN is a dielectric-dependent global hybrid on r²SCAN, whose 18.4% of exact exchange is the inverse of r²SCAN's optical permittivity. G₀W₀ gives only the slope of the host's gap, on r²SCAN's orbitals and lattice and among 6×6×2 k-points, and warned that its gap or screening isn't converged. Each relaxed cell was searched for lower electronic states, with an open shell's net spin held. A strained one starts from the unstrained structure and magnetic order, so another form may come lower under strain. Dipoles come from the stress less the perfect supercell's, averaged over the defect's own symmetry. Charged formation energies have Kumagai and Oba's correction, with r²SCAN's static permittivity and its slope in the strain. Their dipoles take the band edge's own slope, in place of the program's estimated offset.", "known_error": "Against measurements, and as a share of their mean size, HSE06 missed the volumes of 12 dopants in Si, Ge, GaAs and diamond by 20% on average, the pressure shifts of 16 levels in Si, Ge, GaAs and InP by 19%, and the traceless dipoles of 6 defects in Si and diamond by 26%, with every clear sign right. Most of those levels' shifts are largely the band's own. No other host was checked, and so no oxide or nitride.", "definitions": "Strain and stress are positive in tension. The conventional cell's a lies along x and its b in the plane of x and y, and tensors are listed as xx, yy, zz, yz, xz and xy. The elastic dipole is minus the formation energy's slope in the strain, with the atoms' chemical potentials fixed. The relaxation volume is that energy's slope in the pressure, where 1 Å³ is 6.24 meV/GPa. It's the crystal's change of volume at a fixed number of sites. An atom's listed neighbours are only its nearest, and may leave out bonds that are over about a tenth longer. A charged defect's values depend on where its electrons go, and have the Fermi level tied to the valence band's top unless they name the conduction band. Where a strain splits either edge, dipoles and slopes take its mean, while the series takes the highest valence state and the lowest conduction one. Under biaxial strain the crystal is a film on the named plane with a free face, and under uniaxial stress a bar along the named direction with free sides, both by linear elasticity. Slopes are for the printed orientation under each equivalent plane or direction. The series takes at each sign the one that lowers the energy most, as if the defect could turn. Each charge is oriented and turned by itself, so the difference of two charges' printed slopes needn't be a level's. The values hold only for the printed form and its copies under the host's symmetry. Any form on an unlike site or along an unlike bond (basal instead of along c, or the reverse) wasn't strained, though it can lie close in energy and have slopes of the other sign.", "notes": ["At the charge -2: In the search this pair lay above its separated parts at every Fermi level, so it isn't bound, and would last only while they can't move.", "By the search it can also take the charge +1, at which it wasn't strained."], "host_crystal": {"space_group": "P6_3mc", "a_b_c_Å": {"HSE06": [3.185, 3.185, 5.178], "DD-r²SCAN": [3.171, 3.171, 5.157], "r²SCAN": [3.184, 3.184, 5.184]}, "volume_per_atom_Å3": {"HSE06": 11.37, "DD-r²SCAN": 11.23, "r²SCAN": 11.38}, "bulk_modulus_GPa": {"HSE06": 199, "DD-r²SCAN": 209, "r²SCAN": 196}, "elastic_constants_in_HSE06_GPa": {"C11": 368, "C12": 134, "C13": 96, "C33": 402, "C44": 101, "C66": 117}, "band_gap_eV": {"HSE06": 3.22, "DD-r²SCAN": 3.81, "r²SCAN": 2.37}, "gap_under_pressure_meV_per_GPa": {"HSE06": 38.6, "DD-r²SCAN": 37.6, "r²SCAN": 35.7, "G₀W₀": 46.2}, "dipole_to_add_per_unit_charge_for_the_conduction_band_in_HSE06_eV": [5.9, 5.9, 11.2, 0.0, 0.0, 0.0]}, "states": [{"charge": 0, "net_spin_μB": 0, "structure_in_HSE06": {"point_group_within_0.1_Å": "1", "in_words": "One Be has 1 F at 1.63 Å and 3 N at 1.73 to 1.79 Å, and lies 0.50 Å from a site of Ga, which in the perfect crystal has 4 neighbours at a mean 1.95 Å. One F lies between the sites, with 1 N at 1.48 Å and 1 Be at 1.63 Å. One N has 1 F at 1.48 Å and 3 Ga at 1.95 to 2.00 Å, and lies 0.52 Å from a site of N, which in the perfect crystal has 4 neighbours at a mean 1.95 Å.", "nearest_atoms_Å": ["Be 1.15 -0.82 0.55", "N -1.28 0.57 -0.42", "F 0.13 0.25 -0.12", "N 0.81 -2.35 -0.18", "N 0.82 -0.64 2.25", "N 2.41 0.22 -0.18", "Ga -2.56 -0.64 0.41", "Ga -0.95 2.35 0.39", "Ga -0.94 0.37 -2.39"]}, "Bader_charges_and_volumes_in_HSE06": "Be +1.72 e and 1.6 Å³; F -0.58 e and 9.5 Å³; N -0.82 e and 11.0 Å³; the perfect host's Ga +1.69 e and 9.1 Å³; the perfect host's N -1.69 e and 13.7 Å³", "elastic_dipole_eV": {"HSE06": [8.8, 2.9, -0.1, -3.1, 4.8, -5.7], "DD-r²SCAN": [9.2, 3.1, -0.1, -3.1, 4.9, -5.6], "r²SCAN": [8.5, 3.2, -0.1, -2.9, 4.5, -5.3]}, "relaxation_volume_Å3": {"HSE06": 3.1, "DD-r²SCAN": 3.1, "r²SCAN": 3.2}, "slopes_of_the_formation_energy": {"meV_per_%_of_biaxial_strain": {"(0 0 1)": {"HSE06": -118, "DD-r²SCAN": -123, "r²SCAN": -117}}, "meV_per_%_of_strain_under_uniaxial_stress": {"[1 0 0]": {"HSE06": -79, "DD-r²SCAN": -82, "r²SCAN": -75}, "[1 1 0]": {"HSE06": 44, "DD-r²SCAN": 43, "r²SCAN": 39}, "[0 1 0]": {"HSE06": -85, "DD-r²SCAN": -86, "r²SCAN": -83}}}}, {"charge": -1, "net_spin_μB": 1, "structure_in_HSE06": {"point_group_within_0.04_Å": "m", "in_words": "One Be has 1 F at 1.53 Å and 3 N at 1.80 to 1.82 Å, and lies 0.42 Å from a site of Ga, which in the perfect crystal has 4 neighbours at a mean 1.95 Å. One F lies between the sites, with 1 Be at 1.53 Å. The host's other largest moves are N by 0.76 Å. The largest moments, in μB, are 0.67 on N and 0.11 on F.", "nearest_atoms_Å": ["Be 0.00 -0.39 -0.66", "F 0.00 0.39 0.66", "N -1.60 0.35 -1.06", "N 1.60 0.35 -1.06", "N 0.00 -2.20 -0.88", "N 0.00 -0.64 2.44"]}, "Bader_charges_and_volumes_in_HSE06": "Be +1.73 e and 1.6 Å³; F -0.87 e and 10.2 Å³", "elastic_dipole_eV": {"HSE06": [-0.6, -2.3, 19.6, -1.5, 0.0, 0.0], "DD-r²SCAN": [-0.4, -2.2, 19.8, -1.6, 0.0, 0.0], "r²SCAN": [-0.8, -2.5, 19.0, -1.5, 0.0, 0.0]}, "relaxation_volume_Å3": {"HSE06": 4.5, "DD-r²SCAN": 4.5, "r²SCAN": 4.3}, "relaxation_volume_with_the_Fermi_level_at_the_conduction_band_Å3": {"HSE06": -1.7, "DD-r²SCAN": -1.6, "r²SCAN": -1.5}, "slopes_of_the_formation_energy": {"meV_per_%_of_biaxial_strain": {"(0 0 1)": {"HSE06": 123, "DD-r²SCAN": 122, "r²SCAN": 122}}, "meV_per_%_of_strain_under_uniaxial_stress": {"[1 0 0]": {"HSE06": 31, "DD-r²SCAN": 29, "r²SCAN": 30}, "[1 1 0], [0 1 0]": {"HSE06": 47, "DD-r²SCAN": 47, "r²SCAN": 47}}}}, {"charge": -2, "net_spin_μB": 0, "structure_in_HSE06": {"point_group_within_0.1_Å": "m", "in_words": "One Be has 1 F at 1.53 Å and 2 N at 1.81 Å, and lies 0.42 Å from a site of Ga, which in the perfect crystal has 4 neighbours at a mean 1.95 Å. One F lies between the sites, with 1 Be at 1.53 Å. One N lies between the sites, with 3 Ga at 1.84 to 1.88 Å and 1 Ga at 2.05 Å. A site of N, which in the perfect crystal has 4 neighbours at a mean 1.95 Å, is empty, with 3 Ga at 1.95 to 2.06 Å and 1 Be at 2.34 Å from its middle.", "nearest_atoms_Å": ["Be 0.00 -0.11 -1.71", "F 0.00 0.78 -0.46", "N 0.00 -0.38 1.55", "N -1.61 0.59 -2.14", "N 1.61 0.59 -2.14", "Ga 0.00 -2.21 1.37", "Ga -1.58 0.63 1.32", "Ga 1.58 0.63 1.32", "Ga 0.00 -0.32 3.60"]}, "Bader_charges_and_volumes_in_HSE06": "Be +1.73 e and 1.7 Å³; F -0.92 e and 10.2 Å³; N -1.67 e and 12.6 Å³", "elastic_dipole_eV": {"HSE06": [1.9, 0.1, 19.9, -2.5, 0.0, 0.0], "DD-r²SCAN": [2.1, 0.1, 19.9, -2.5, 0.0, 0.0], "r²SCAN": [1.4, -0.4, 19.3, -2.5, 0.0, 0.0]}, "relaxation_volume_Å3": {"HSE06": 5.9, "DD-r²SCAN": 5.7, "r²SCAN": 5.5}, "relaxation_volume_with_the_Fermi_level_at_the_conduction_band_Å3": {"HSE06": -6.5, "DD-r²SCAN": -6.4, "r²SCAN": -5.9}, "slopes_of_the_formation_energy": {"meV_per_%_of_biaxial_strain": {"(0 0 1)": {"HSE06": 75, "DD-r²SCAN": 75, "r²SCAN": 81}}, "meV_per_%_of_strain_under_uniaxial_stress": {"[1 0 0]": {"HSE06": 13, "DD-r²SCAN": 12, "r²SCAN": 16}, "[1 1 0], [0 1 0]": {"HSE06": 32, "DD-r²SCAN": 32, "r²SCAN": 33}}}}], "levels": [{"transition": "(0/-1)", "above_the_valence_band_eV": {"HSE06": 1.67, "DD-r²SCAN": 1.69, "r²SCAN": 0.93}, "growth_of_its_distance_from_the_valence_band_meV_per_GPa": {"HSE06": 9, "DD-r²SCAN": 8, "r²SCAN": 7}, "growth_of_its_distance_from_the_conduction_band_meV_per_GPa": {"HSE06": 30, "DD-r²SCAN": 29, "r²SCAN": 29}}, {"transition": "(-1/-2)", "above_the_valence_band_eV": {"HSE06": 2.18, "DD-r²SCAN": 2.49, "r²SCAN": 1.68}, "growth_of_its_distance_from_the_valence_band_meV_per_GPa": {"HSE06": 9, "DD-r²SCAN": 8, "r²SCAN": 8}, "growth_of_its_distance_from_the_conduction_band_meV_per_GPa": {"HSE06": 30, "DD-r²SCAN": 30, "r²SCAN": 28}}], "agreement_of_the_methods": "Each of the defect's volumes and slopes has 3 methods. Of the 19 that aren't close to zero, they agree on every sign, and their range is a median 7% of the largest size. They agree on the order of the charges' volumes.", "series_in_HSE06": {"hydrostatic_pressure": {"volume_change_%": [-1.5, 0.0, 1.5], "pressure_GPa": [3.09, 0.0, -2.88], "band_gap_eV": [3.341, 3.225, 3.11], "charge_0": {"change_in_formation_energy_meV": [57, 0, -59], "mean_distance_from_Be_to_its_1_nearest_F_Å": [1.621, 1.626, 1.63], "mean_distance_from_F_to_its_1_nearest_N_Å": [1.473, 1.476, 1.48]}, "charge_-1": {"change_in_formation_energy_meV": [83, 0, -85], "mean_distance_from_Be_to_its_1_nearest_F_Å": [1.533, 1.531, 1.529], "mean_distance_from_F_to_its_1_nearest_Be_Å": [1.533, 1.531, 1.529]}, "charge_-2": {"change_in_formation_energy_meV": [108, 0, -112], "mean_distance_from_Be_to_its_1_nearest_F_Å": [1.536, 1.533, 1.53], "mean_distance_from_F_to_its_1_nearest_Be_Å": [1.536, 1.533, 1.53]}, "(0/-1)_above_the_valence_band_eV": [1.694, 1.669, 1.642], "(-1/-2)_above_the_valence_band_eV": [2.207, 2.182, 2.156]}, "biaxial_strain_on_(0 0 1)": {"strain_%": [-2.0, -1.0, 0.0, 1.0, 2.0], "stress_GPa": [-9.77, -4.71, 0.0, 4.37, 8.4], "volume_change_per_unit_strain": 1.52, "band_gap_eV": [3.321, 3.282, 3.225, 3.094, 2.944], "rise_of_the_valence_top_beyond_its_mean_slope_meV": [15, 4, 0, 62, 137], "charge_0": {"change_in_formation_energy_meV": [237, 118, 0, -118, -235], "mean_distance_from_Be_to_its_1_nearest_F_Å": [1.612, 1.619, 1.626, 1.634, 1.643], "mean_distance_from_F_to_its_1_nearest_N_Å": [1.469, 1.473, 1.476, 1.48, 1.484]}, "charge_-1": {"change_in_formation_energy_meV": [-292, -135, 0, 53, 78], "mean_distance_from_Be_to_its_1_nearest_F_Å": [1.52, 1.526, 1.531, 1.536, 1.54], "mean_distance_from_F_to_its_1_nearest_Be_Å": [1.52, 1.526, 1.531, 1.536, 1.54]}, "charge_-2": {"change_in_formation_energy_meV": [-212, -91, 0, -57, -157], "mean_distance_from_Be_to_its_1_nearest_F_Å": [1.524, 1.528, 1.533, 1.536, 1.539], "mean_distance_from_F_to_its_1_nearest_Be_Å": [1.524, 1.528, 1.533, 1.536, 1.539]}, "(0/-1)_above_the_valence_band_eV": [1.139, 1.415, 1.669, 1.84, 1.981], "(-1/-2)_above_the_valence_band_eV": [2.263, 2.227, 2.182, 2.072, 1.948], "notes": ["At +2%, the two levels of the charge -1 are in reverse order, so it isn't stable at any Fermi level there."]}, "uniaxial_stress_along_[1 0 0]_unless_another_is_named": {"strain_%": [-1.0, 0.0, 1.0], "stress_GPa": [-3.15, 0.0, 3.02], "volume_change_per_unit_strain": 0.52, "band_gap_eV": [3.206, 3.225, 3.166], "rise_of_the_valence_top_beyond_its_mean_slope_meV": [39, 0, 36], "charge_0": {"direction": ["[1 1 0]", null, "[0 1 0]"], "change_in_formation_energy_meV": [-46, 0, -86], "mean_distance_from_Be_to_its_1_nearest_F_Å": [1.628, 1.626, 1.635], "mean_distance_from_F_to_its_1_nearest_N_Å": [1.474, 1.476, 1.477]}, "charge_-1": {"direction": ["[1 1 0]", null, "[1 0 0]"], "change_in_formation_energy_meV": [-88, 0, -9], "mean_distance_from_Be_to_its_1_nearest_F_Å": [1.528, 1.531, 1.532], "mean_distance_from_F_to_its_1_nearest_Be_Å": [1.528, 1.531, 1.532]}, "charge_-2": {"direction": ["[1 1 0]", null, "[1 0 0]"], "change_in_formation_energy_meV": [-112, 0, -63], "mean_distance_from_Be_to_its_1_nearest_F_Å": [1.532, 1.533, 1.534], "mean_distance_from_F_to_its_1_nearest_Be_Å": [1.532, 1.533, 1.534]}, "(0/-1)_above_the_valence_band_eV": [1.626, 1.669, 1.746], "(-1/-2)_above_the_valence_band_eV": [2.158, 2.182, 2.128]}}, "run_times": ["HSE06 relaxation and search for lower states of the perfect supercell, in the DFT code (300 atoms): 44 s on one H100.", "HSE06 relaxation and search for lower states, in the DFT code, 3 runs (301 atoms): 50 to 53 s each on one H100.", "HSE06 relaxations and searches for lower states under strain of the perfect supercell, in the DFT code, 5 runs (300 atoms): 83 to 145 s each on one H200.", "HSE06 relaxations and searches for lower states under strain, in the DFT code, 3 runs (301 atoms): 331 to 344 s each on one H100.", "DD-r²SCAN relaxation and search for lower states of the perfect supercell, in the DFT code (300 atoms): 58 s on one H200.", "DD-r²SCAN relaxation and search for lower states, in the DFT code, 3 runs (301 atoms): 67 to 78 s each on one H100.", "r²SCAN relaxation and search for lower states of the perfect supercell, in the DFT code (300 atoms): 103 s on 32 vCPUs (AMD EPYC).", "r²SCAN relaxation and search for lower states, in the DFT code, 3 runs (301 atoms): 156 to 247 s each on 32 vCPUs (AMD EPYC 9755)."]}